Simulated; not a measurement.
{"series": "Thermal ALD from Ru(dmbd)(CO)3 and Al(CH3)2Cl and then H2", "what_changes": "the film or its face", "about": "These values are gathered from the members' own records, and the series may have further members that aren't given here. A pair of members is compared in the methods that have both. The methods disagree on it if two put it in opposite orders, each by more than any stated margin, and it's otherwise too close to tell if one is within that margin. Signs are counted likewise. A percentage is null where the mean size is within the margin. Agreement between methods doesn't show that they're right.", "quantities": [{"quantity": "the lowest temperature at which one dose of the precursor by itself leaves a C atom a nm² in broken ligands, in K", "methods_and_checks": ["Our own mean-field simulations of thermal ALD on one face of the film, every 25 °C from 50 to 650 °C, with rate constants from plane-wave DFT: rev-vdW-DF2's structures and vibrations, and each functional's single points. Doses are 10 Pa of the precursor for 2 s and 100 Pa of each co-reactant for 10 s. optB88-vdW is close kin to rev-vdW-DF2, and RPBE has no dispersion, which can give a molecule a false barrier to landing. The model has only the film's own surface and buries free carbon only where a quantity says so, so it can miss the decomposition that ends a real window. It assumes that by-products never return, so that an uphill cycle can run, that a dose of Si or B limits itself, and that just one layer of a compound film can react in a cycle, and mixes freely. It also assumes that H and a co-reactant's own species don't crowd the precursor's, though in DFT's layers they do. Many windows rest on that, so a note gives rev-vdW-DF2's value with shared crowding where it differs. Each cycle has its own list of steps, whose choice can change a carbon-bearing precursor's growth hundreds of times, and decide whether there is any. A full layer can jam, since a step's products need their whole size in it, which can give a false lack of growth. Growth can be very sensitive to those sizes: making one residue 7% smaller cut one cycle's a hundredfold, and giving fragments that differ only in H their own sizes, in place of one, moved some onsets by over 200 K, in several functionals alike. Growth counts as the film's where it's near its composition, the precursor doesn't go on depositing with its residues, and no one foreign solid stays favoured, with over one atom a nm² of its foreign elements on the face, through all the doses (in unlimited growth, the precursor's) of the last cycle, or of most of the last ones where they swing. One usually is after some dose, so a real film may be impure. Growth doesn't count as self-limited where a longer dose of the precursor, or of a co-reactant with Al or Zn, was found to raise the deposit steeply, to several layers. All four functionals put every checked deposition from a halide, a carbonyl or RuO4 too far uphill, by about half of its enthalpy's mean size, so a lack of growth, or etching, may be false even where they agree. This model missed our pass mark against published processes (70% of each outcome right, and temperatures within 50 K, better than guessing their median and 75% in order). So did an earlier version, whose cases guided its changes. It ran at its own doses, on flat faces, and is fitted to no case, but wasn't built blind to any. Growth counted, self-limited or not, at any temperature that the paper tried, unless one foreign solid stayed favoured. The figures are rev-vdW-DF2's. Its new cases are too few for a pass. Of 6 processes that grew the metal, it grew it in 3, but all of those are just old cases with one more dose. In 6 that grew an oxide or a nitride, it grew no metal, but nothing else either. For 7 precursors, its temperatures of decomposition were a mean 219 K from the published ones (42% of the absolute temperature; +162 K with its sign), or 120 K (23%; +40 K) if their carbon can become graphite, against 85 K for guessing their median. Many of the published ones are only upper bounds, and one is disputed. On the old cases, which are no test of the changes, it grew the metal in 19 of the 24 that did (RPBE in 4, and rev-vdW-DF2 in 2 if every adsorbate crowds every other), and wrongly in 3 of the 11 that didn't. It was off by 78 K (16%; +58 K) in 18 lowest reported temperatures of growth, against 47 K for guessing, and by 267 K (50%; +255 K) in 8 of decomposition, or 126 K (24%; +37 K) with graphite, against 86 K. Temperatures outside 50 to 650 °C count as those ends, and without graphite 9 of the 15 precursors didn't decompose below 650 °C. Most of the processes that grew the metal burn the ligands of Ru, Rh or Ir, and none confirms the model's growth from a chloride, or of a silicide or an aluminide. The model also missed our pass mark on published processes for Co, Cu, Ni, Pt, W and four nitrides, with no silicide or aluminide among them. They were listed beforehand, but the model was then changed after runs on closely related cycles, and a few weren't calculated. In rev-vdW-DF2 it grew the metal in 13 of 15 that did (7 if every adsorbate crowds every other, and 4 in RPBE), though two of those were only a Cu precursor's own decomposition. The count stayed at 13 until more of nitrogen's steps were added, which made it 14, but that came after these results had been seen, so the gain is no test. It grew the metal in just 2 of 12 more that had been set aside as poorer tests. It grew a conducting nitride in 2 of 10 that did, and only from 450 °C. Of 28 that gave an oxide, another nitride or nothing, it wrongly grew the conductor in 11 (4 with that crowding), and nothing in 14. With O₂ or O₃ as the only co-reactant, all 12 processes of Co, Cu, Ni and W really gave oxides, but it gave the metal in 7. It was off by a mean 122 K (23% of the absolute temperature; +89 K with its sign) in 11 lowest reported temperatures of growth, most of all on the nitrides, against 79 K for guessing their median. In 11 temperatures of decomposition, many only bounds and none on Cu or Ni, it was off by 264 K (51%; +264 K), or 135 K (26%; +84 K) with graphite, against 66 K. Those figures count as 650 °C the 2 that didn't grow below that, and the 7 that didn't decompose (1 with graphite)."], "members": [{"member": "RuAl(100)", "note": "None up to 923 K in RPBE. Any metal from the precursor by itself grows at this compound face's rates, though it would soon cover the face, so such growth may be false. The precursor's carbon has no sink in the model's main runs, so any that stays shuts the face, and limits the growth by assumption. A lack of deposition by the precursor alone, or a window's upper end, is therefore no sign that it's stable. In the other limit, if its carbon can also become graphite with no barrier, which may be too easy, the precursor alone first goes on depositing at 425 °C in rev-vdW-DF2. Only bare C atoms and chains become graphite, so any other fragments can jam the face, and delay that by over 100 K."}, {"member": "RuAl(110)", "note": "The precursor's carbon has no sink in the model's main runs, so any that stays shuts the face, and limits the growth by assumption. A lack of deposition by the precursor alone, or a window's upper end, is therefore no sign that it's stable. In the other limit, if its carbon can also become graphite with no barrier, which may be too easy, the precursor alone first goes on depositing at 175 °C in rev-vdW-DF2. Only bare C atoms and chains become graphite, so any other fragments can jam the face, and delay that by over 100 K.", "rev-vdW-DF2": 423.0, "r²SCAN+rVV10": 423.0, "optB88-vdW": 448.0, "RPBE": 398.0}]}, {"quantity": "the lowest temperature at which the precursor by itself goes on depositing if its carbon can also become graphite with no barrier, in K", "methods_and_checks": ["Our own mean-field simulations of thermal ALD on one face of the film, every 25 °C from 50 to 650 °C, with rate constants from plane-wave DFT: rev-vdW-DF2's structures and vibrations, and each functional's single points. Doses are 10 Pa of the precursor for 2 s and 100 Pa of each co-reactant for 10 s. optB88-vdW is close kin to rev-vdW-DF2, and RPBE has no dispersion, which can give a molecule a false barrier to landing. The model has only the film's own surface and buries free carbon only where a quantity says so, so it can miss the decomposition that ends a real window. It assumes that by-products never return, so that an uphill cycle can run, that a dose of Si or B limits itself, and that just one layer of a compound film can react in a cycle, and mixes freely. It also assumes that H and a co-reactant's own species don't crowd the precursor's, though in DFT's layers they do. Many windows rest on that, so a note gives rev-vdW-DF2's value with shared crowding where it differs. Each cycle has its own list of steps, whose choice can change a carbon-bearing precursor's growth hundreds of times, and decide whether there is any. A full layer can jam, since a step's products need their whole size in it, which can give a false lack of growth. Growth can be very sensitive to those sizes: making one residue 7% smaller cut one cycle's a hundredfold, and giving fragments that differ only in H their own sizes, in place of one, moved some onsets by over 200 K, in several functionals alike. Growth counts as the film's where it's near its composition, the precursor doesn't go on depositing with its residues, and no one foreign solid stays favoured, with over one atom a nm² of its foreign elements on the face, through all the doses (in unlimited growth, the precursor's) of the last cycle, or of most of the last ones where they swing. One usually is after some dose, so a real film may be impure. Growth doesn't count as self-limited where a longer dose of the precursor, or of a co-reactant with Al or Zn, was found to raise the deposit steeply, to several layers. All four functionals put every checked deposition from a halide, a carbonyl or RuO4 too far uphill, by about half of its enthalpy's mean size, so a lack of growth, or etching, may be false even where they agree. This model missed our pass mark against published processes (70% of each outcome right, and temperatures within 50 K, better than guessing their median and 75% in order). So did an earlier version, whose cases guided its changes. It ran at its own doses, on flat faces, and is fitted to no case, but wasn't built blind to any. Growth counted, self-limited or not, at any temperature that the paper tried, unless one foreign solid stayed favoured. The figures are rev-vdW-DF2's. Its new cases are too few for a pass. Of 6 processes that grew the metal, it grew it in 3, but all of those are just old cases with one more dose. In 6 that grew an oxide or a nitride, it grew no metal, but nothing else either. For 7 precursors, its temperatures of decomposition were a mean 219 K from the published ones (42% of the absolute temperature; +162 K with its sign), or 120 K (23%; +40 K) if their carbon can become graphite, against 85 K for guessing their median. Many of the published ones are only upper bounds, and one is disputed. On the old cases, which are no test of the changes, it grew the metal in 19 of the 24 that did (RPBE in 4, and rev-vdW-DF2 in 2 if every adsorbate crowds every other), and wrongly in 3 of the 11 that didn't. It was off by 78 K (16%; +58 K) in 18 lowest reported temperatures of growth, against 47 K for guessing, and by 267 K (50%; +255 K) in 8 of decomposition, or 126 K (24%; +37 K) with graphite, against 86 K. Temperatures outside 50 to 650 °C count as those ends, and without graphite 9 of the 15 precursors didn't decompose below 650 °C. Most of the processes that grew the metal burn the ligands of Ru, Rh or Ir, and none confirms the model's growth from a chloride, or of a silicide or an aluminide. The model also missed our pass mark on published processes for Co, Cu, Ni, Pt, W and four nitrides, with no silicide or aluminide among them. They were listed beforehand, but the model was then changed after runs on closely related cycles, and a few weren't calculated. In rev-vdW-DF2 it grew the metal in 13 of 15 that did (7 if every adsorbate crowds every other, and 4 in RPBE), though two of those were only a Cu precursor's own decomposition. The count stayed at 13 until more of nitrogen's steps were added, which made it 14, but that came after these results had been seen, so the gain is no test. It grew the metal in just 2 of 12 more that had been set aside as poorer tests. It grew a conducting nitride in 2 of 10 that did, and only from 450 °C. Of 28 that gave an oxide, another nitride or nothing, it wrongly grew the conductor in 11 (4 with that crowding), and nothing in 14. With O₂ or O₃ as the only co-reactant, all 12 processes of Co, Cu, Ni and W really gave oxides, but it gave the metal in 7. It was off by a mean 122 K (23% of the absolute temperature; +89 K with its sign) in 11 lowest reported temperatures of growth, most of all on the nitrides, against 79 K for guessing their median. In 11 temperatures of decomposition, many only bounds and none on Cu or Ni, it was off by 264 K (51%; +264 K), or 135 K (26%; +84 K) with graphite, against 66 K. Those figures count as 650 °C the 2 that didn't grow below that, and the 7 that didn't decompose (1 with graphite)."], "members": [{"member": "RuAl(100)", "note": "No temperature can be given in RPBE. Any metal from the precursor by itself grows at this compound face's rates, though it would soon cover the face, so such growth may be false. The precursor's carbon has no sink in the model's main runs, so any that stays shuts the face, and limits the growth by assumption. A lack of deposition by the precursor alone, or a window's upper end, is therefore no sign that it's stable. In the other limit, if its carbon can also become graphite with no barrier, which may be too easy, the precursor alone first goes on depositing at 425 °C in rev-vdW-DF2. Only bare C atoms and chains become graphite, so any other fragments can jam the face, and delay that by over 100 K.", "rev-vdW-DF2": 698.0, "r²SCAN+rVV10": 773.0, "optB88-vdW": 698.0}, {"member": "RuAl(110)", "note": "The precursor's carbon has no sink in the model's main runs, so any that stays shuts the face, and limits the growth by assumption. A lack of deposition by the precursor alone, or a window's upper end, is therefore no sign that it's stable. In the other limit, if its carbon can also become graphite with no barrier, which may be too easy, the precursor alone first goes on depositing at 175 °C in rev-vdW-DF2. Only bare C atoms and chains become graphite, so any other fragments can jam the face, and delay that by over 100 K.", "rev-vdW-DF2": 448.0, "r²SCAN+rVV10": 473.0, "optB88-vdW": 448.0, "RPBE": 523.0}], "agreement": {"margin": 25.0, "all methods but RPBE": {"on_each_member's_sign": {"agree": 2, "disagree": 0}, "on_each_pair's_order": {"agree": 1, "disagree": 0}}, "all methods": {"on_each_member's_sign": {"agree": 2, "disagree": 0}, "on_each_pair's_order": {"agree": 1, "disagree": 0}}, "r²SCAN+rVV10 against rev-vdW-DF2": {"on_each_member's_sign": {"agree": 2, "disagree": 0}, "on_each_pair's_order": {"agree": 1, "disagree": 0}, "mean_difference": 50.0, "mean_absolute_difference_as_percent_of_the_mean_size": 8.7, "mean_absolute_difference_in_changes_between_members_as_percent_of_their_mean_size": 20.0}, "optB88-vdW against rev-vdW-DF2": {"on_each_member's_sign": {"agree": 2, "disagree": 0}, "on_each_pair's_order": {"agree": 1, "disagree": 0}, "mean_difference": 0.0, "mean_absolute_difference_as_percent_of_the_mean_size": 0.0, "mean_absolute_difference_in_changes_between_members_as_percent_of_their_mean_size": 0.0}}}, {"quantity": "the width of the film's window of self-limited growth up to 400 °C, in K (25 for each temperature in it)", "methods_and_checks": ["Our own mean-field simulations of thermal ALD on one face of the film, every 25 °C from 50 to 650 °C, with rate constants from plane-wave DFT: rev-vdW-DF2's structures and vibrations, and each functional's single points. Doses are 10 Pa of the precursor for 2 s and 100 Pa of each co-reactant for 10 s. optB88-vdW is close kin to rev-vdW-DF2, and RPBE has no dispersion, which can give a molecule a false barrier to landing. The model has only the film's own surface and buries free carbon only where a quantity says so, so it can miss the decomposition that ends a real window. It assumes that by-products never return, so that an uphill cycle can run, that a dose of Si or B limits itself, and that just one layer of a compound film can react in a cycle, and mixes freely. It also assumes that H and a co-reactant's own species don't crowd the precursor's, though in DFT's layers they do. Many windows rest on that, so a note gives rev-vdW-DF2's value with shared crowding where it differs. Each cycle has its own list of steps, whose choice can change a carbon-bearing precursor's growth hundreds of times, and decide whether there is any. A full layer can jam, since a step's products need their whole size in it, which can give a false lack of growth. Growth can be very sensitive to those sizes: making one residue 7% smaller cut one cycle's a hundredfold, and giving fragments that differ only in H their own sizes, in place of one, moved some onsets by over 200 K, in several functionals alike. Growth counts as the film's where it's near its composition, the precursor doesn't go on depositing with its residues, and no one foreign solid stays favoured, with over one atom a nm² of its foreign elements on the face, through all the doses (in unlimited growth, the precursor's) of the last cycle, or of most of the last ones where they swing. One usually is after some dose, so a real film may be impure. Growth doesn't count as self-limited where a longer dose of the precursor, or of a co-reactant with Al or Zn, was found to raise the deposit steeply, to several layers. All four functionals put every checked deposition from a halide, a carbonyl or RuO4 too far uphill, by about half of its enthalpy's mean size, so a lack of growth, or etching, may be false even where they agree. This model missed our pass mark against published processes (70% of each outcome right, and temperatures within 50 K, better than guessing their median and 75% in order). So did an earlier version, whose cases guided its changes. It ran at its own doses, on flat faces, and is fitted to no case, but wasn't built blind to any. Growth counted, self-limited or not, at any temperature that the paper tried, unless one foreign solid stayed favoured. The figures are rev-vdW-DF2's. Its new cases are too few for a pass. Of 6 processes that grew the metal, it grew it in 3, but all of those are just old cases with one more dose. In 6 that grew an oxide or a nitride, it grew no metal, but nothing else either. For 7 precursors, its temperatures of decomposition were a mean 219 K from the published ones (42% of the absolute temperature; +162 K with its sign), or 120 K (23%; +40 K) if their carbon can become graphite, against 85 K for guessing their median. Many of the published ones are only upper bounds, and one is disputed. On the old cases, which are no test of the changes, it grew the metal in 19 of the 24 that did (RPBE in 4, and rev-vdW-DF2 in 2 if every adsorbate crowds every other), and wrongly in 3 of the 11 that didn't. It was off by 78 K (16%; +58 K) in 18 lowest reported temperatures of growth, against 47 K for guessing, and by 267 K (50%; +255 K) in 8 of decomposition, or 126 K (24%; +37 K) with graphite, against 86 K. Temperatures outside 50 to 650 °C count as those ends, and without graphite 9 of the 15 precursors didn't decompose below 650 °C. Most of the processes that grew the metal burn the ligands of Ru, Rh or Ir, and none confirms the model's growth from a chloride, or of a silicide or an aluminide. The model also missed our pass mark on published processes for Co, Cu, Ni, Pt, W and four nitrides, with no silicide or aluminide among them. They were listed beforehand, but the model was then changed after runs on closely related cycles, and a few weren't calculated. In rev-vdW-DF2 it grew the metal in 13 of 15 that did (7 if every adsorbate crowds every other, and 4 in RPBE), though two of those were only a Cu precursor's own decomposition. The count stayed at 13 until more of nitrogen's steps were added, which made it 14, but that came after these results had been seen, so the gain is no test. It grew the metal in just 2 of 12 more that had been set aside as poorer tests. It grew a conducting nitride in 2 of 10 that did, and only from 450 °C. Of 28 that gave an oxide, another nitride or nothing, it wrongly grew the conductor in 11 (4 with that crowding), and nothing in 14. With O₂ or O₃ as the only co-reactant, all 12 processes of Co, Cu, Ni and W really gave oxides, but it gave the metal in 7. It was off by a mean 122 K (23% of the absolute temperature; +89 K with its sign) in 11 lowest reported temperatures of growth, most of all on the nitrides, against 79 K for guessing their median. In 11 temperatures of decomposition, many only bounds and none on Cu or Ni, it was off by 264 K (51%; +264 K), or 135 K (26%; +84 K) with graphite, against 66 K. Those figures count as 650 °C the 2 that didn't grow below that, and the 7 that didn't decompose (1 with graphite)."], "members": [{"member": "RuAl(100)", "note": "Any metal from the precursor by itself grows at this compound face's rates, though it would soon cover the face, so such growth may be false. The precursor's carbon has no sink in the model's main runs, so any that stays shuts the face, and limits the growth by assumption. A lack of deposition by the precursor alone, or a window's upper end, is therefore no sign that it's stable. In the other limit, if its carbon can also become graphite with no barrier, which may be too easy, the precursor alone first goes on depositing at 425 °C in rev-vdW-DF2. Only bare C atoms and chains become graphite, so any other fragments can jam the face, and delay that by over 100 K.", "rev-vdW-DF2": 0.0, "r²SCAN+rVV10": 0.0, "optB88-vdW": 0.0, "RPBE": 0.0}, {"member": "RuAl(110)", "note": "The precursor's carbon has no sink in the model's main runs, so any that stays shuts the face, and limits the growth by assumption. A lack of deposition by the precursor alone, or a window's upper end, is therefore no sign that it's stable. In the other limit, if its carbon can also become graphite with no barrier, which may be too easy, the precursor alone first goes on depositing at 175 °C in rev-vdW-DF2. Only bare C atoms and chains become graphite, so any other fragments can jam the face, and delay that by over 100 K.", "rev-vdW-DF2": 0.0, "r²SCAN+rVV10": 0.0, "optB88-vdW": 0.0, "RPBE": 0.0}], "agreement": {"margin": 25.0, "all methods but RPBE": {"on_each_member's_sign": {"agree": 0, "disagree": 0, "too_close_to_tell": 2}, "on_each_pair's_order": {"agree": 0, "disagree": 0, "too_close_to_tell": 1}}, "all methods": {"on_each_member's_sign": {"agree": 0, "disagree": 0, "too_close_to_tell": 2}, "on_each_pair's_order": {"agree": 0, "disagree": 0, "too_close_to_tell": 1}}, "r²SCAN+rVV10 against rev-vdW-DF2": {"on_each_member's_sign": {"agree": 0, "disagree": 0, "too_close_to_tell": 2}, "on_each_pair's_order": {"agree": 0, "disagree": 0, "too_close_to_tell": 1}, "mean_difference": 0.0, "mean_absolute_difference_as_percent_of_the_mean_size": null, "mean_absolute_difference_in_changes_between_members_as_percent_of_their_mean_size": null}, "optB88-vdW against rev-vdW-DF2": {"on_each_member's_sign": {"agree": 0, "disagree": 0, "too_close_to_tell": 2}, "on_each_pair's_order": {"agree": 0, "disagree": 0, "too_close_to_tell": 1}, "mean_difference": 0.0, "mean_absolute_difference_as_percent_of_the_mean_size": null, "mean_absolute_difference_in_changes_between_members_as_percent_of_their_mean_size": null}, "RPBE against rev-vdW-DF2": {"on_each_member's_sign": {"agree": 0, "disagree": 0, "too_close_to_tell": 2}, "on_each_pair's_order": {"agree": 0, "disagree": 0, "too_close_to_tell": 1}, "mean_difference": 0.0, "mean_absolute_difference_as_percent_of_the_mean_size": null, "mean_absolute_difference_in_changes_between_members_as_percent_of_their_mean_size": null}}}]}